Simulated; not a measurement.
{"step": "CH3N(CH3)CH2CN(CH3)CH3* → CH3N(CH3)CCH2* + N(CH3)2*", "face": "NiAl(110)", "method": "r²SCAN+rVV10 single points in two plane-wave PAW programs, our DFT code and VASP 6.6.1 (at 600 eV, mostly on its GW or hard potentials, with real-space projectors and from a rough start in RPBE), on a saddle and the minima on its two sides, as rev-vdW-DF2 made them from a learned potential's path. They share the slab of 64 atoms, the k-mesh and the smearing. Both values are without spin, so that they can be compared. rev-vdW-DF2 found no moment at the saddle, though r²SCAN may have a lower, magnetic state. The minima needn't be the lowest states of the reactants and products, and a star marks what is adsorbed. This tests the programs, and says nothing of the functional's own error.", "bonded": {"before": "N to 1 Al (×2); C to 1 Al and 1 Ni", "top": "N to 1 Al (×2); C to 1 Al and 1 Ni", "after": "N to 1 Al; C to 1 Al and 1 Ni; N to 1 Al and 1 Ni"}, "top_above_the_minimum_before_it_eV": {"our DFT code": 0.752, "VASP": 0.757, "difference": "0.005 eV, 0.7% of their mean size"}, "top_above_the_minimum_after_it_eV": {"our DFT code": 0.586, "VASP": 0.591, "difference": "0.005 eV, 0.8% of their mean size"}, "run_times": ["r²SCAN+rVV10 single point on a slab in our DFT code, with a search for lower electronic states, 3 runs (86 atoms): 80 to 143 s each on 16 vCPUs (AMD EPYC, Intel Xeon)."]}